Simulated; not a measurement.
{"material": "P4₂/mnm ZnSb₂O₆(100) on P4₃2₁2 Y₂Ge₂O₇(001)", "family": "junctions of semiconductors and insulators", "design": {"substrate": "Y2Ge2O7", "film": "ZnSb2O6", "fit": 1}, "method": "One abrupt interface between two stoichiometric slabs in vacuum, at 0 K, with the film strained to the substrate. Indices are on the axes of each space group's standard setting. Each crystal was relaxed beforehand in r²SCAN+rVV10 in VASP. The learned potential PET-MAD ranked its faces and endings, and with D3 chose the arrangement, and but for magnetic metals and some other magnets set the film's thinning and inner displacements and each slab's far face, which DFT holds as they are. r²SCAN+rVV10 in our DFT code (PAW, 480 eV, dipole correction) relaxed up to 6 Å on each side of the interface, and the same atoms of each slab alone, for up to three pairs of endings. The values are those of the pair with the highest work of separation less the cost of its two cuts, which is the potential's less what the bare slabs gain in DFT. A further search with PET-MAD and D3 then tried Y₂Ge₂O₇(001) with another cut, which needs a doubled cell. Its best pair of endings was relaxed in the same way, with its next if that was within 0.5 J/m², unless the potential put them over 1.5 J/m² behind the first search's best. They're ranked against single points of the first search's leading pair on that build. In that ranking the cuts' costs are from the bare slabs' DFT energies, with the potential's allowance for one face of a slab having relaxed more than the other. Any lead of under 0.4 J/m² then counts as a tie. Band edges are those of the unstrained bulk crystals in HSE06, plus any spin–orbit shift, lined up by the atoms' potentials in each slab's middle, and followed to the interface along any field there. The spin–orbit shifts of Y₂Ge₂O₇ and ZnSb₂O₆ are from r²SCAN in VASP.", "check_against_measurements": {"summary": "The valence offsets were compared with published measurements on 103 pairs, whatever face was measured, and the conduction offsets on 40, many of them derived from measured gaps. They were 0.91 and 0.93 eV off (root mean square). Half of the valence offsets were within 0.38 eV, but 19 missed by over 1 eV, and the worst by 3.9 eV. Sorted afterwards, those with a face that is said to be made neutral by a partly filled plane, or with a warning of a field, did no better than predicting no change, and those with a gap of over 6 eV were about 1.2 eV off. The work and the dipole are unchecked. About a fifth of the library was added after this comparison: most of its magnets, ordered alloys and semimetals, every crystal of over 24 atoms, and those with Pr, Nd or a noble gas.", "properties": {"valence offset": {"bar": "missed, with a mean error in a change of 0.92 eV, against a bar of 0.35 and 1.76 for predicting no change", "least_change_taken_as_resolved": "0.95 eV"}, "conduction offset": {"bar": "missed, with a mean error in a change of 0.70 eV, against a bar of 0.35 and 1.42 for predicting no change", "least_change_taken_as_resolved": "0.95 eV"}}}, "warnings": ["Only those faces of Y₂Ge₂O₇ that have small cells were tried, so it may have one of lower energy.", "Nothing tests how far the two crystals would react in time, or whether this interface could be grown. Other faces, endings or oxygen contents can give very different values."], "caution": "Some of these results are doubtful; see the notes after them.", "substrate": {"formula": "Y2Ge2O7", "space_group": "P4_32_12", "lattice_lengths_A": [6.799, 6.799, 12.379], "face": "(001)", "cells_in_the_ending": 2, "outer_planes_before_relaxing": "O, O₂ at 0.6 Å, O₂ at 0.9 Å, Y₄Ge₄O₄ at 1.5 Å", "on_the_relaxed_bare_face": "each element's outermost atom lies at a depth of 0.0 Å for O, 1.1 Å for Ge and 1.1 Å for Y", "hse06_gap_eV": 5.83, "r2scan_rvv10_gap_without_spin_orbit_coupling_eV": 4.65, "spin_orbit_coupling_included": true, "bare_ionisation_energy_eV": 8.78, "bare_electron_affinity_eV": 2.94}, "film": {"formula": "ZnSb2O6", "space_group": "P4_2/mnm", "lattice_lengths_A": [4.668, 4.668, 9.299], "face": "(100)", "cells_in_the_ending": 1, "outer_planes_before_relaxing": "O₃, ZnSb₂ at 0.9 Å, O₃ at 1.8 Å, O₃ at 2.3 Å", "on_the_relaxed_bare_face": "each element's outermost atom lies at a depth of 0.0 Å for O, 0.7 Å for Zn and 1.1 Å for Sb", "note": "The lattice lengths are the unstrained crystal's, and the bare levels the strained film's.", "hse06_gap_eV": 2.81, "r2scan_rvv10_gap_without_spin_orbit_coupling_eV": 1.67, "spin_orbit_coupling_included": true, "bare_ionisation_energy_eV": 9.24, "bare_electron_affinity_eV": 6.43}, "fit": "2 cells of ZnSb₂O₆(100) on 2 of Y₂Ge₂O₇(001), with [001] along [110], in 92.5 Å² and 276 atoms; the film is strained by +3.4% and +3.0% in the plane and −3.5% along its normal", "values": {"valence_offset_eV": -0.35, "conduction_offset_eV": -3.36, "work_of_separation_J_per_m2": 1.72, "shortest_distance_across_A": 1.92, "interface_dipole_eV": 0.12, "alignment": "staggered (type II), with the lower conduction edge in ZnSb₂O₆ and the higher valence edge in Y₂Ge₂O₇"}, "standard_errors": {}, "definitions": {"valence_offset_eV": "The film's valence edge less the substrate's.", "conduction_offset_eV": "The film's conduction edge less the substrate's.", "work_of_separation_J_per_m2": "The energy to part the interface into two relaxed slabs, with the film still strained.", "shortest_distance_across_A": "The shortest distance between an atom of the substrate and one of the film.", "interface_dipole_eV": "How far joining raises the film's levels against the substrate's, from where a common vacuum level puts them."}, "search": ["the learned potential PET-MAD, with D3's dispersion, relaxed 32 placings in its first search and 32 more in its further one, and has a work of separation of 1.67 J/m² for the reported placing", "Y₂Ge₂O₇(001) is made neutral by a partly filled outer plane, and ends, before relaxing and in 2 cells of its face, in O, O₂ at 0.6 Å, O₂ at 0.9 Å, Y₄Ge₄O₄ at 1.5 Å", "ZnSb₂O₆ ends, before relaxing and in one cell of its face, in O₃, ZnSb₂ at 0.9 Å, O₃ at 1.8 Å, O₃ at 2.3 Å"], "other_endings": null, "bonding": "shortest distance across 1.92 Å (O–Ge, the film's atom first); contacts within 1.17 times their covalent radii and 0.7 Å of both atoms' shortest: O–Ge 2.2 per nm² at 1.92–1.99 Å, Sb–O 4.3 per nm² at 1.93–2.25 Å, Zn–O 2.2 per nm² at 2.05–2.07 Å, O–Y 7.6 per nm² at 2.20–2.76 Å", "structure": {"cell_A": [[6.799, 6.799, 0.0], [-6.799, 6.799, 0.0], [0.0, 0.0, 50.4]], "symbols": "O O O O O Y Y Ge Ge O O O O Ge Ge Y Y O O O O O O O O O O Y Y Ge Ge O O O O Ge Ge Y Y O O O O O O O O O O Y Y Ge Ge O O O O Ge Ge Y Y O O O O O O O O O O Y Y Ge Ge O O O O Ge Ge Y Y O O O O O O O O O O Y Y Ge Ge O O O O Ge Ge Y Y O O O O O O O O O O Y Y Ge Ge O O O O Ge Ge Y Y O O O O O O O O Zn Sb Sb O O O O O O Zn Sb Sb O O O O O O Zn Sb Sb O O O O O O Zn Sb Sb O O O O O O Zn Sb Sb O O O O O O Zn Sb Sb O O O O O O Zn Sb Sb O O O O O O Zn Sb Sb O O O O O O Zn Sb Sb O O O O O O Zn Sb Sb O O O O O O Zn Sb Sb O O O O O O Zn Sb Sb O O O O O O Zn Sb Sb O O O O O O Zn Sb Sb O O O O O O Zn Sb Sb O O O O O O Zn Sb Sb O O O", "substrate_atoms": 132, "positions_from_the_learned_potential_A": [[1.19, 1.88, 7.02], [-2.47, 7.95, 7.38], [4.1, 7.95, 7.32], [-1.12, 10.64, 7.76], [-1.27, 3.81, 7.79], [4.43, 5.97, 8.18], [-2.37, 5.89, 8.13], [-2.4, 9.48, 8.14], [-2.57, 2.65, 8.13], [3.14, 3.95, 8.1], [-3.82, 3.91, 7.98], [-0.17, 13.12, 8.19], [-0.11, 6.18, 8.2], [-5.7, 7.54, 8.3], [0.87, 7.21, 9.14], [0.9, 3.75, 8.19], [0.87, 11.09, 8.49], [2.39, 6.36, 9.2], [-4.51, 6.34, 8.94], [0.97, 2.02, 9.54], [0.99, 8.93, 9.28], [-2.08, 8.91, 9.84], [4.56, 8.88, 9.83], [4.74, 5.83, 10.41], [-2.14, 5.75, 10.36], [0.48, 4.47, 10.81], [0.46, 11.31, 10.74], [2.68, 5.71, 11.3], [-4.24, 5.82, 11.25], [-0.64, 12.57, 11.38], [-0.71, 5.63, 11.32], [-6.23, 6.98, 11.55], [0.38, 7.04, 11.0], [2.92, 3.58, 11.52], [2.87, 10.43, 11.5], [-2.7, 9.12, 11.45], [4.06, 9.15, 11.47], [0.88, 2.39, 11.62], [0.86, 9.27, 11.57], [-3.77, 7.86, 12.11], [2.9, 7.9, 12.09], [-1.25, 9.23, 12.42], [-1.25, 2.43, 12.42], [-1.34, 12.26, 12.97], [-1.34, 5.46, 12.97], [2.43, 5.55, 13.52], [-4.37, 5.55, 13.52], [1.1, 2.97, 13.85], [1.1, 9.77, 13.85], [-4.4, 7.64, 14.39], [2.4, 7.64, 14.39], [2.36, 4.08, 14.45], [2.36, 10.88, 14.45], [-3.19, 9.67, 14.5], [3.61, 9.67, 14.5], [0.21, 0.53, 14.54], [0.21, 7.33, 14.54], [5.76, 6.12, 14.59], [-1.04, 6.12, 14.59], [-1.0, 9.35, 14.65], [-1.0, 2.55, 14.65], [-2.3, 7.23, 15.19], [4.5, 7.23, 15.19], [-0.97, 11.45, 15.52], [-0.97, 4.65, 15.52], [2.06, 4.74, 16.07], [-4.74, 4.74, 16.07], [-4.65, 7.77, 16.62], [2.15, 7.77, 16.62], [-0.43, 9.1, 16.95], [-0.43, 2.3, 16.95], [-2.55, 7.8, 17.49], [4.24, 7.8, 17.49], [0.68, 1.04, 17.55], [0.68, 7.84, 17.55], [6.27, 6.59, 17.6], [-0.53, 6.59, 17.6], [-2.87, 9.99, 17.63], [-2.87, 3.19, 17.63], [2.72, 4.44, 17.68], [-4.08, 4.44, 17.68], [-0.85, 11.2, 17.74], [-0.85, 4.4, 17.74], [3.83, 5.7, 18.28], [-2.97, 5.7, 18.28], [1.25, 4.37, 18.61], [1.25, 11.17, 18.61], [1.34, 1.34, 19.16], [1.34, 8.14, 19.16], [-2.41, 8.04, 19.89], [4.35, 8.03, 19.8], [-1.12, 10.65, 20.0], [-1.07, 3.71, 20.06], [4.32, 5.91, 20.57], [-2.5, 5.87, 20.6], [-2.29, 9.55, 20.75], [-2.35, 2.69, 20.75], [3.18, 3.86, 20.56], [-3.61, 3.87, 20.54], [-0.29, 13.03, 20.58], [-0.32, 6.13, 20.52], [-5.84, 7.4, 20.73], [0.83, 7.4, 20.69], [1.01, 4.16, 20.87], [1.0, 10.98, 20.83], [2.15, 6.35, 21.25], [-4.63, 6.29, 21.42], [0.82, 2.01, 21.73], [0.53, 8.91, 21.48], [-1.97, 9.33, 22.55], [-2.08, 2.34, 22.5], [4.45, 6.28, 22.79], [-2.45, 5.86, 22.86], [0.07, 4.45, 23.04], [0.09, 11.42, 22.88], [2.24, 6.04, 23.53], [-4.49, 5.43, 23.71], [-0.95, 12.56, 23.72], [-0.91, 5.75, 23.64], [-6.49, 6.92, 24.28], [0.19, 7.03, 23.22], [2.53, 3.88, 23.18], [2.28, 10.19, 23.06], [-2.85, 9.99, 23.99], [3.57, 9.24, 23.91], [0.64, 2.45, 23.87], [0.31, 9.17, 23.67], [-4.15, 9.08, 24.94], [2.24, 8.13, 24.48], [-1.92, 11.43, 24.78], [-2.92, 3.86, 25.01], [-1.01, 5.93, 25.36], [-0.02, 0.46, 43.38], [2.52, 2.99, 43.38], [4.72, 5.06, 43.25], [1.08, 1.89, 42.67], [3.1, 4.4, 42.25], [5.37, 6.67, 42.25], [3.48, 6.3, 41.5], [1.25, 4.21, 41.49], [-1.23, 1.72, 41.49], [-0.44, 12.53, 40.87], [-2.76, 10.22, 40.87], [-4.95, 7.92, 40.95], [2.52, 7.26, 39.98], [-2.05, 2.76, 40.04], [0.22, 5.02, 40.04], [-0.29, 3.27, 39.16], [1.97, 5.44, 39.11], [4.34, 7.8, 39.11], [0.27, 0.35, 38.69], [2.62, 2.7, 38.69], [4.81, 4.96, 38.65], [0.79, 2.18, 37.77], [3.06, 4.45, 37.77], [5.33, 6.71, 37.77], [3.58, 6.2, 36.89], [1.32, 4.03, 36.85], [-1.05, 1.65, 36.85], [-0.38, 12.53, 36.43], [-2.75, 10.15, 36.43], [-4.92, 7.9, 36.4], [2.5, 7.28, 35.51], [-2.04, 2.75, 35.52], [0.23, 5.02, 35.51], [-0.29, 3.27, 34.63], [1.97, 5.44, 34.6], [4.35, 7.81, 34.6], [0.27, 0.34, 34.18], [2.64, 2.71, 34.18], [4.82, 4.96, 34.14], [0.79, 2.18, 33.26], [3.06, 4.45, 33.26], [5.33, 6.71, 33.26], [3.58, 6.2, 32.38], [1.32, 4.03, 32.35], [-1.05, 1.65, 32.35], [-0.38, 12.53, 31.93], [-2.75, 10.15, 31.93], [-4.92, 7.9, 31.89], [2.5, 7.28, 31.01], [-2.04, 2.75, 31.01], [0.23, 5.02, 31.01], [-0.29, 3.26, 30.13], [1.98, 5.45, 30.09], [4.29, 7.83, 30.09], [0.28, 0.33, 29.62], [2.65, 2.69, 29.64], [4.81, 4.96, 29.6], [0.78, 2.21, 28.75], [3.07, 4.44, 28.73], [5.28, 6.75, 28.76], [3.59, 6.21, 27.81], [1.32, 4.05, 27.89], [-1.07, 1.66, 27.81], [-0.48, 12.6, 27.33], [-2.78, 10.13, 27.33], [-4.97, 7.88, 27.37], [2.51, 7.3, 26.46], [-1.99, 2.86, 26.5], [0.23, 5.09, 26.59], [-0.16, 3.3, 25.75], [1.82, 5.53, 25.61], [4.64, 8.22, 25.19], [-3.42, 3.86, 43.38], [-0.88, 6.39, 43.38], [1.32, 8.46, 43.25], [-2.32, 5.29, 42.67], [-0.3, 7.8, 42.25], [1.97, 10.07, 42.25], [0.08, 9.7, 41.5], [-2.14, 7.61, 41.49], [-4.63, 5.12, 41.49], [2.96, 9.13, 40.87], [0.64, 6.82, 40.87], [-1.55, 4.52, 40.95], [-0.88, 10.66, 39.98], [-5.44, 6.16, 40.04], [-3.18, 8.42, 40.04], [-3.69, 6.67, 39.16], [-1.43, 8.84, 39.11], [0.94, 11.2, 39.11], [-3.13, 3.75, 38.69], [-0.78, 6.1, 38.69], [1.41, 8.36, 38.65], [-2.61, 5.58, 37.77], [-0.34, 7.85, 37.77], [1.93, 10.11, 37.77], [0.18, 9.6, 36.89], [-2.08, 7.43, 36.85], [-4.45, 5.05, 36.85], [3.02, 9.13, 36.43], [0.65, 6.75, 36.43], [-1.52, 4.5, 36.4], [-0.9, 10.68, 35.51], [-5.44, 6.15, 35.52], [-3.17, 8.42, 35.51], [-3.69, 6.67, 34.63], [-1.43, 8.84, 34.6], [0.95, 11.21, 34.6], [-3.13, 3.74, 34.18], [-0.76, 6.11, 34.18], [1.42, 8.36, 34.14], [-2.61, 5.58, 33.26], [-0.34, 7.85, 33.26], [1.93, 10.11, 33.26], [0.18, 9.6, 32.38], [-2.08, 7.43, 32.35], [-4.45, 5.05, 32.35], [3.02, 9.13, 31.93], [0.65, 6.75, 31.93], [-1.52, 4.5, 31.89], [-0.9, 10.68, 31.01], [-5.44, 6.15, 31.01], [-3.17, 8.42, 31.01], [-3.69, 6.68, 30.1], [-1.45, 8.86, 30.07], [0.92, 11.21, 30.08], [-3.13, 3.71, 29.66], [-0.78, 6.17, 29.71], [1.43, 8.38, 29.64], [-2.56, 5.55, 28.84], [-0.34, 7.89, 28.76], [1.94, 10.09, 28.74], [0.18, 9.62, 27.79], [-2.05, 7.43, 27.79], [-4.42, 5.05, 27.89], [3.01, 9.12, 27.33], [0.65, 6.85, 27.45], [-1.48, 4.46, 27.54], [-0.97, 10.74, 26.5], [-5.45, 6.09, 26.64], [-3.17, 8.32, 26.45], [-3.8, 6.53, 25.63], [-1.69, 8.96, 25.2], [0.93, 11.4, 25.5]], "relaxed_positions_A": [[1.19, 1.88, 7.02], [-2.47, 7.95, 7.38], [4.1, 7.95, 7.32], [-1.12, 10.64, 7.76], [-1.27, 3.81, 7.79], [4.43, 5.97, 8.18], [-2.37, 5.89, 8.13], [-2.4, 9.48, 8.14], [-2.57, 2.65, 8.13], [3.14, 3.95, 8.1], [-3.82, 3.91, 7.98], [-0.17, 13.12, 8.19], [-0.11, 6.18, 8.2], [-5.7, 7.54, 8.3], [0.87, 7.21, 9.14], [0.9, 3.75, 8.19], [0.87, 11.09, 8.49], [2.39, 6.36, 9.2], [-4.51, 6.34, 8.94], [0.97, 2.02, 9.54], [0.99, 8.93, 9.28], [-2.08, 8.91, 9.84], [4.56, 8.88, 9.83], [4.74, 5.83, 10.41], [-2.14, 5.75, 10.36], [0.48, 4.47, 10.81], [0.46, 11.31, 10.74], [2.68, 5.71, 11.3], [-4.24, 5.82, 11.25], [-0.64, 12.57, 11.38], [-0.71, 5.63, 11.32], [-6.23, 6.98, 11.55], [0.38, 7.04, 11.0], [2.92, 3.58, 11.52], [2.87, 10.43, 11.5], [-2.7, 9.12, 11.45], [4.06, 9.15, 11.47], [0.88, 2.39, 11.62], [0.86, 9.27, 11.57], [-3.77, 7.86, 12.11], [2.9, 7.9, 12.09], [-1.25, 9.23, 12.42], [-1.25, 2.43, 12.42], [-1.34, 12.26, 12.97], [-1.34, 5.46, 12.97], [2.43, 5.55, 13.52], [-4.37, 5.55, 13.52], [1.1, 2.97, 13.85], [1.1, 9.77, 13.85], [-4.4, 7.64, 14.39], [2.4, 7.64, 14.39], [2.36, 4.08, 14.45], [2.36, 10.88, 14.45], [-3.19, 9.67, 14.5], [3.61, 9.67, 14.5], [0.21, 0.53, 14.54], [0.21, 7.33, 14.54], [5.76, 6.12, 14.59], [-1.04, 6.12, 14.59], [-1.0, 9.35, 14.65], [-1.0, 2.55, 14.65], [-2.3, 7.23, 15.19], [4.5, 7.23, 15.19], [-0.97, 11.45, 15.52], [-0.97, 4.65, 15.52], [2.06, 4.74, 16.07], [-4.74, 4.74, 16.07], [-4.65, 7.77, 16.62], [2.15, 7.77, 16.62], [-0.43, 9.1, 16.95], [-0.43, 2.3, 16.95], [-2.55, 7.8, 17.49], [4.24, 7.8, 17.49], [0.68, 1.04, 17.55], [0.68, 7.84, 17.55], [6.27, 6.59, 17.6], [-0.53, 6.59, 17.6], [-2.87, 9.99, 17.63], [-2.87, 3.19, 17.63], [2.72, 4.44, 17.68], [-4.08, 4.44, 17.68], [-0.85, 11.2, 17.74], [-0.85, 4.4, 17.74], [3.83, 5.7, 18.28], [-2.97, 5.7, 18.28], [1.25, 4.37, 18.61], [1.25, 11.17, 18.61], [1.34, 1.34, 19.16], [1.34, 8.14, 19.16], [-2.38, 8.01, 19.88], [4.38, 8.01, 19.82], [-1.09, 10.62, 20.01], [-1.02, 3.7, 20.05], [4.36, 5.89, 20.55], [-2.46, 5.87, 20.56], [-2.28, 9.53, 20.72], [-2.3, 2.69, 20.71], [3.21, 3.83, 20.48], [-3.57, 3.85, 20.52], [-0.26, 13.0, 20.57], [-0.28, 6.11, 20.6], [-5.81, 7.37, 20.71], [0.87, 7.4, 20.69], [1.07, 4.13, 20.9], [1.03, 10.95, 20.8], [2.22, 6.39, 21.28], [-4.6, 6.27, 21.41], [0.85, 1.94, 21.78], [0.53, 8.88, 21.52], [-1.96, 9.29, 22.52], [-2.02, 2.36, 22.49], [4.58, 6.38, 22.81], [-2.41, 5.88, 22.82], [0.04, 4.37, 23.06], [0.13, 11.43, 22.88], [2.36, 6.09, 23.54], [-4.42, 5.41, 23.64], [-0.95, 12.47, 23.75], [-0.87, 5.77, 23.6], [-6.5, 6.78, 24.52], [0.29, 7.03, 23.3], [2.64, 4.03, 23.02], [2.29, 10.16, 23.01], [-2.95, 9.94, 23.9], [3.59, 9.26, 23.87], [0.17, 2.29, 23.85], [0.32, 9.19, 23.69], [-4.3, 9.08, 24.82], [2.32, 8.15, 24.57], [-1.98, 11.38, 24.74], [-2.97, 3.87, 25.0], [-1.08, 5.94, 25.33], [-0.12, 0.47, 43.3], [2.41, 3.0, 43.3], [4.61, 5.07, 43.17], [0.98, 1.91, 42.59], [2.99, 4.42, 42.17], [5.26, 6.69, 42.17], [3.37, 6.31, 41.42], [1.15, 4.22, 41.41], [-1.34, 1.74, 41.41], [-0.54, 12.54, 40.79], [-2.86, 10.23, 40.79], [-5.05, 7.94, 40.87], [2.41, 7.27, 39.9], [-2.15, 2.77, 39.96], [0.11, 5.04, 39.96], [-0.4, 3.28, 39.08], [1.87, 5.45, 39.03], [4.23, 7.82, 39.03], [0.17, 0.37, 38.61], [2.52, 2.72, 38.61], [4.7, 4.98, 38.57], [0.69, 2.2, 37.69], [2.96, 4.46, 37.69], [5.22, 6.73, 37.69], [3.47, 6.21, 36.81], [1.22, 4.04, 36.77], [-1.16, 1.67, 36.77], [-0.48, 12.54, 36.35], [-2.85, 10.17, 36.35], [-5.03, 7.92, 36.32], [2.39, 7.29, 35.43], [-2.14, 2.76, 35.44], [0.12, 5.03, 35.43], [-0.39, 3.28, 34.55], [1.86, 5.45, 34.52], [4.24, 7.82, 34.52], [0.16, 0.36, 34.1], [2.53, 2.72, 34.1], [4.71, 4.97, 34.06], [0.69, 2.2, 33.18], [2.96, 4.46, 33.18], [5.22, 6.73, 33.19], [3.47, 6.21, 32.3], [1.22, 4.04, 32.27], [-1.16, 1.67, 32.27], [-0.48, 12.54, 31.85], [-2.85, 10.17, 31.85], [-5.03, 7.92, 31.81], [2.39, 7.29, 30.93], [-2.14, 2.76, 30.93], [0.12, 5.03, 30.93], [-0.39, 3.27, 30.06], [1.89, 5.46, 30.04], [4.22, 7.82, 30.03], [0.16, 0.33, 29.57], [2.55, 2.7, 29.58], [4.72, 4.97, 29.53], [0.69, 2.2, 28.66], [2.97, 4.45, 28.66], [5.2, 6.75, 28.68], [3.48, 6.23, 27.77], [1.22, 4.08, 27.88], [-1.17, 1.65, 27.76], [-0.6, 12.58, 27.26], [-2.94, 10.12, 27.25], [-5.12, 7.86, 27.25], [2.34, 7.34, 26.47], [-2.05, 2.91, 26.48], [0.17, 5.11, 26.54], [-0.19, 3.33, 25.78], [1.79, 5.55, 25.6], [4.88, 8.39, 25.0], [-3.52, 3.87, 43.3], [-0.99, 6.4, 43.3], [1.21, 8.47, 43.17], [-2.42, 5.31, 42.59], [-0.41, 7.82, 42.17], [1.86, 10.09, 42.17], [-0.03, 9.71, 41.42], [-2.25, 7.62, 41.41], [-4.74, 5.14, 41.41], [2.86, 9.14, 40.79], [0.54, 6.83, 40.79], [-1.65, 4.54, 40.87], [-0.99, 10.67, 39.9], [-5.55, 6.17, 39.96], [-3.29, 8.44, 39.96], [-3.8, 6.68, 39.08], [-1.53, 8.85, 39.03], [0.83, 11.22, 39.03], [-3.23, 3.77, 38.61], [-0.88, 6.12, 38.61], [1.3, 8.38, 38.57], [-2.71, 5.6, 37.69], [-0.44, 7.86, 37.69], [1.82, 10.13, 37.69], [0.07, 9.61, 36.81], [-2.18, 7.44, 36.77], [-4.56, 5.07, 36.77], [2.92, 9.14, 36.35], [0.54, 6.77, 36.35], [-1.63, 4.52, 36.32], [-1.01, 10.69, 35.43], [-5.54, 6.16, 35.44], [-3.28, 8.43, 35.43], [-3.79, 6.68, 34.55], [-1.54, 8.85, 34.52], [0.84, 11.22, 34.52], [-3.24, 3.75, 34.1], [-0.87, 6.12, 34.1], [1.31, 8.37, 34.06], [-2.71, 5.6, 33.18], [-0.44, 7.86, 33.18], [1.82, 10.13, 33.19], [0.07, 9.61, 32.3], [-2.18, 7.44, 32.27], [-4.56, 5.07, 32.27], [2.92, 9.14, 31.85], [0.54, 6.77, 31.85], [-1.63, 4.52, 31.81], [-1.01, 10.69, 30.93], [-5.54, 6.16, 30.93], [-3.28, 8.43, 30.93], [-3.79, 6.68, 30.05], [-1.55, 8.88, 30.01], [0.83, 11.22, 30.02], [-3.25, 3.73, 29.6], [-0.87, 6.17, 29.62], [1.29, 8.41, 29.58], [-2.71, 5.6, 28.72], [-0.47, 7.9, 28.7], [1.83, 10.12, 28.67], [0.06, 9.62, 27.76], [-2.18, 7.45, 27.72], [-4.58, 5.06, 27.83], [2.95, 9.15, 27.28], [0.55, 6.89, 27.39], [-1.55, 4.51, 27.53], [-1.09, 10.69, 26.46], [-5.61, 6.05, 26.46], [-3.32, 8.3, 26.35], [-3.88, 6.5, 25.57], [-1.81, 8.9, 25.16], [0.85, 11.21, 25.5]], "largest_force_eV_per_A": 0.07}, "notes_on_the_results": {"warnings": ["Y₂Ge₂O₇'s bare levels, and so the dipole, are those of its partly filled plane, and may be far from a real surface's. So may the line-up, where the crystals hardly bond.", "The joined cell has rearranged, moving an atom of O in Y₂Ge₂O₇ by 2.3 Å, and another search could end elsewhere.", "The crystals have begun to react or mix, and the values include that. These atoms have lost at least half of their shortest bonds to their own crystal, and are bonded to the other: 1 O of ZnSb₂O₆ (from Zn to Ge).", "The comparison with measurements was made on an earlier build than this pair's runs, and wasn't repeated on theirs."], "why_null": "Values of other_endings that aren't known to be sound are left out."}, "run_times": ["structure search with the learned potential PET-MAD and D3 (276 atoms): 1,112 s on 16 vCPUs (AMD EPYC).", "r²SCAN+rVV10 potentials and edges of a bulk crystal in our DFT code, 2 runs (18 to 44 atoms): 7 to 14 s each on 16 vCPUs (AMD EPYC).", "HSE06 band edges of a bulk crystal in our DFT code (44 atoms): 17 s on 60 vCPUs (AMD EPYC).", "HSE06 band edges of a bulk crystal in our DFT code (18 atoms): 8 s on 16 vCPUs (AMD EPYC).", "r²SCAN+rVV10 relaxation of a slab in our DFT code, 3 runs (132 to 276 atoms): 111 to 1,355 s each on 16 vCPUs (Intel Xeon).", "r²SCAN+rVV10 single point of a slab in our DFT code, 3 runs (132 to 276 atoms): 84 to 403 s each on 16 vCPUs (Intel Xeon).", "structure search with the learned potential PET-MAD and D3 (276 atoms): 1,182 s on 16 vCPUs (AMD EPYC).", "r²SCAN+rVV10 single point of a slab in our DFT code, 2 runs (276 atoms): 131 to 475 s each on 16 vCPUs (AMD EPYC, Intel Xeon).", "r²SCAN+rVV10 single point of a slab in our DFT code, 4 runs (132 to 144 atoms): 72 to 133 s each on 8 vCPUs (AMD EPYC, Intel Xeon).", "potentials and band edges of a bulk crystal in our DFT code, in r²SCAN+rVV10, 2 runs (18 to 44 atoms): 6 to 11 s each on 16 vCPUs (AMD EPYC, Intel Xeon).", "r²SCAN+rVV10 relaxation of a slab in our DFT code (276 atoms): 1,486 s on 32 vCPUs (Intel Xeon).", "r²SCAN+rVV10 relaxation of a slab in our DFT code, 2 runs (132 to 144 atoms): 69 to 80 s each on 16 vCPUs (AMD EPYC, Intel Xeon).", "energies of bare slabs, with their faces cut and relaxed, in the learned potential PET-MAD with D3 (144 atoms): 116 s on 4 vCPUs (AMD EPYC).", "HSE06 band edges of Y₂Ge₂O₇, at listed points and over the zone, in our DFT code (44 atoms): 32 s on 16 vCPUs (AMD EPYC).", "HSE06 band edges of ZnSb₂O₆, at listed points and over the zone, in our DFT code (18 atoms): 11 s on 16 vCPUs (Intel Xeon)."]}